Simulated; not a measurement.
{"formula": "Bi6ZnO8(SO4)2", "space_group": "C2", "property": "Raman spectrum", "method": {"name": "harmonic modes at Γ, from force constants, Born charges and Raman tensors by perturbation theory in r²SCAN, with Placzek's formula for a powder's areas at 532 nm and 300 K, off resonance", "program": "The DFT code, with our own scripts for the modes, their symmetries and their areas", "known_error": "In our tests on 40 insulators, half of 110 measured Raman lines were met within 1.4%, and nine in ten within 7%; the line of largest area was the one that is measured strongest in 8 of 10 crystals (whose spectra we took from memory), and no efficiency was set against a measured one."}, "notes": ["Strongest means of largest area. Widths aren't calculated, and a narrow line may stand taller.", "Only a few kinds of bond are examined in naming a mode's motion, so it may also stretch others.", "The vibrations are calculated without spin–orbit coupling, which can shift them with such heavy atoms.", "Stability away from Γ wasn't calculated.", "The remaining notes are on the crystal's structure and ground state.", "With spin–orbit coupling a gap in r²SCAN is usually too narrow, so it needn't be nearer the real one than the gap without."], "caution": "Some of these results are doubtful; see the notes after them.", "structure": {"cell": {"a": 15.268, "b": 5.613, "c": 11.163, "beta": 130.96}, "sites": [["Bi", "4c", 0.0208, 0, 0.6933], ["Bi", "4c", 0.1546, 0.5049, 0.6464], ["Bi", "4c", 0.16, 0.5799, 0.9946], ["Zn", "2a", 0, 0.0087, 0], ["S", "4c", 0.1507, 0.4595, 0.2906], ["O", "2b", 0, 0.2734, 0.5], ["O", "2b", 0, 0.7549, 0.5], ["O", "4c", 0.0696, 0.4878, 0.3207], ["O", "4c", 0.0909, 0.9307, 0.9482], ["O", "4c", 0.1167, 0.2433, 0.1903], ["O", "4c", 0.1381, 0.6706, 0.199], ["O", "4c", 0.163, 0.7319, 0.8139], ["O", "4c", 0.1727, 0.2353, 0.8168], ["O", "4c", 0.2288, 0.9341, 0.5624]], "relaxed_in": "r²SCAN", "starting_structure": "a guess, made by putting other elements into another crystal's structure, and relaxing or resizing it with learned potentials"}, "values": {"lines_allowed_by_symmetry": 72, "strongest_line_cm-1": 976, "strongest_line_percent_of_area": 10, "strongest_line_efficiency_1e-9_per_cm_per_sr": 120, "total_efficiency_1e-9_per_cm_per_sr": 1200, "lines": [{"frequency_cm-1": 53, "symmetry": "B", "area_percent_of_strongest": 11, "kinetic_energy_and_motion": "O 59%, Bi 32%"}, {"frequency_cm-1": 56, "symmetry": "B", "area_percent_of_strongest": 5, "kinetic_energy_and_motion": "Bi 68%, O 28%"}, {"frequency_cm-1": 59, "symmetry": "B", "area_percent_of_strongest": 8, "kinetic_energy_and_motion": "Bi 84%"}, {"frequency_cm-1": 60, "symmetry": "A", "area_percent_of_strongest": 17, "kinetic_energy_and_motion": "Bi 64%, Zn 16%, O 16%"}, {"frequency_cm-1": 67, "symmetry": "A", "area_percent_of_strongest": 32, "kinetic_energy_and_motion": "O 72%, Bi 21%"}, {"frequency_cm-1": 68, "symmetry": "A", "area_percent_of_strongest": 12, "kinetic_energy_and_motion": "Bi 74%, O 22%"}, {"frequency_cm-1": 74, "symmetry": "B", "area_percent_of_strongest": 5, "kinetic_energy_and_motion": "O 54%, Bi 32%"}, {"frequency_cm-1": 75, "symmetry": "A", "area_percent_of_strongest": 13, "kinetic_energy_and_motion": "Bi 87%"}, {"frequency_cm-1": 84, "symmetry": "B", "area_percent_of_strongest": 16, "kinetic_energy_and_motion": "Bi 82%, O 17%"}, {"frequency_cm-1": 86, "symmetry": "A", "area_percent_of_strongest": 8, "kinetic_energy_and_motion": "Bi 69%, O 21%"}, {"frequency_cm-1": 87, "symmetry": "B", "area_percent_of_strongest": 3, "kinetic_energy_and_motion": "Bi 45%, Zn 30%, O 20%"}, {"frequency_cm-1": 90, "symmetry": "A", "area_percent_of_strongest": 25, "kinetic_energy_and_motion": "O 46%, Bi 39%"}, {"frequency_cm-1": 93, "symmetry": "B", "area_percent_of_strongest": 11, "kinetic_energy_and_motion": "O 53%, Bi 20%, S 16%"}, {"frequency_cm-1": 94, "symmetry": "B", "area_percent_of_strongest": 5, "kinetic_energy_and_motion": "O 70%, Bi 22%; turns SO₄ groups"}, {"frequency_cm-1": 97, "symmetry": "A", "area_percent_of_strongest": 13, "kinetic_energy_and_motion": "Bi 68%, O 22%"}, {"frequency_cm-1": 98, "symmetry": "A", "area_percent_of_strongest": 59, "kinetic_energy_and_motion": "O 70%, S 15%"}, {"frequency_cm-1": 106, "symmetry": "B", "area_percent_of_strongest": 4, "kinetic_energy_and_motion": "Bi 74%, O 22%"}, {"frequency_cm-1": 111, "symmetry": "A", "area_percent_of_strongest": 8, "kinetic_energy_and_motion": "O 66%, Bi 19%"}, {"frequency_cm-1": 114, "symmetry": "B", "area_percent_of_strongest": 2, "kinetic_energy_and_motion": "O 46%, Bi 45%"}, {"frequency_cm-1": 125, "symmetry": "A", "area_percent_of_strongest": 40, "kinetic_energy_and_motion": "O 37%, Bi 35%, Zn 26%"}, {"frequency_cm-1": 128, "symmetry": "A", "area_percent_of_strongest": 34, "kinetic_energy_and_motion": "Bi 62%, O 35%"}, {"frequency_cm-1": 134, "symmetry": "B", "area_percent_of_strongest": 9, "kinetic_energy_and_motion": "O 71%"}, {"frequency_cm-1": 135, "symmetry": "B", "area_percent_of_strongest": 12, "kinetic_energy_and_motion": "Bi 87%"}, {"frequency_cm-1": 147, "symmetry": "A", "area_percent_of_strongest": 38, "kinetic_energy_and_motion": "Bi 44%, O 32%"}, {"frequency_cm-1": 150, "symmetry": "A", "area_percent_of_strongest": 53, "kinetic_energy_and_motion": "Bi 54%, O 40%"}, {"frequency_cm-1": 151, "symmetry": "B", "area_percent_of_strongest": 16, "kinetic_energy_and_motion": "Bi 77%, O 23%"}, {"frequency_cm-1": 162, "symmetry": "A", "area_percent_of_strongest": 10, "kinetic_energy_and_motion": "Bi 56%, O 27%"}, {"frequency_cm-1": 168, "symmetry": "B", "area_percent_of_strongest": 4, "kinetic_energy_and_motion": "O 49%, Zn 39%"}, {"frequency_cm-1": 170, "symmetry": "A", "area_percent_of_strongest": 19, "kinetic_energy_and_motion": "Bi 68%, O 27%"}, {"frequency_cm-1": 187, "symmetry": "B", "area_percent_of_strongest": 3, "kinetic_energy_and_motion": "O 46%, Zn 44%"}, {"frequency_cm-1": 220, "symmetry": "A", "area_percent_of_strongest": 57, "kinetic_energy_and_motion": "O 83%, Bi 15%"}, {"frequency_cm-1": 229, "symmetry": "B", "area_percent_of_strongest": "<1", "kinetic_energy_and_motion": "O 78%, Bi 21%"}, {"frequency_cm-1": 251, "symmetry": "B", "area_percent_of_strongest": 27, "kinetic_energy_and_motion": "O 93%"}, {"frequency_cm-1": 260, "symmetry": "B", "area_percent_of_strongest": 25, "kinetic_energy_and_motion": "O 88%"}, {"frequency_cm-1": 263, "symmetry": "A", "area_percent_of_strongest": 67, "kinetic_energy_and_motion": "O 90%"}, {"frequency_cm-1": 285, "symmetry": "A", "area_percent_of_strongest": 17, "kinetic_energy_and_motion": "O 97%"}, {"frequency_cm-1": 300, "symmetry": "B", "area_percent_of_strongest": 18, "kinetic_energy_and_motion": "O 82%"}, {"frequency_cm-1": 301, "symmetry": "A", "area_percent_of_strongest": 34, "kinetic_energy_and_motion": "O 88%"}, {"frequency_cm-1": 326, "symmetry": "B", "area_percent_of_strongest": 8, "kinetic_energy_and_motion": "O 93%"}, {"frequency_cm-1": 342, "symmetry": "B", "area_percent_of_strongest": 4, "kinetic_energy_and_motion": "O 93%"}, {"frequency_cm-1": 396, "symmetry": "A", "area_percent_of_strongest": 2, "kinetic_energy_and_motion": "O 98%"}, {"frequency_cm-1": 408, "symmetry": "A", "area_percent_of_strongest": 4, "kinetic_energy_and_motion": "O 98%"}, {"frequency_cm-1": 416, "symmetry": "B", "area_percent_of_strongest": 3, "kinetic_energy_and_motion": "O 98%"}, {"frequency_cm-1": 420, "symmetry": "B", "area_percent_of_strongest": 4, "kinetic_energy_and_motion": "O 95%"}, {"frequency_cm-1": 423, "symmetry": "A", "area_percent_of_strongest": 7, "kinetic_energy_and_motion": "O 99%; bends SO₄ groups"}, {"frequency_cm-1": 436, "symmetry": "B", "area_percent_of_strongest": 5, "kinetic_energy_and_motion": "O 97%"}, {"frequency_cm-1": 437, "symmetry": "A", "area_percent_of_strongest": 13, "kinetic_energy_and_motion": "O 100%; bends SO₄ groups"}, {"frequency_cm-1": 439, "symmetry": "B", "area_percent_of_strongest": 10, "kinetic_energy_and_motion": "O 99%; bends SO₄ groups"}, {"frequency_cm-1": 447, "symmetry": "B", "area_percent_of_strongest": 3, "kinetic_energy_and_motion": "O 98%"}, {"frequency_cm-1": 457, "symmetry": "A", "area_percent_of_strongest": 15, "kinetic_energy_and_motion": "O 99%"}, {"frequency_cm-1": 465, "symmetry": "A", "area_percent_of_strongest": 14, "kinetic_energy_and_motion": "O 99%"}, {"frequency_cm-1": 522, "symmetry": "B", "area_percent_of_strongest": "<1", "kinetic_energy_and_motion": "O 94%"}, {"frequency_cm-1": 527, "symmetry": "A", "area_percent_of_strongest": 4, "kinetic_energy_and_motion": "O 95%"}, {"frequency_cm-1": 530, "symmetry": "B", "area_percent_of_strongest": 1, "kinetic_energy_and_motion": "O 95%"}, {"frequency_cm-1": 544, "symmetry": "A", "area_percent_of_strongest": 4, "kinetic_energy_and_motion": "O 96%"}, {"frequency_cm-1": 570, "symmetry": "B", "area_percent_of_strongest": "<1", "kinetic_energy_and_motion": "O 95%"}, {"frequency_cm-1": 586, "symmetry": "A", "area_percent_of_strongest": "<1", "kinetic_energy_and_motion": "O 76%, S 24%; bends SO₄ groups"}, {"frequency_cm-1": 586, "symmetry": "B", "area_percent_of_strongest": "<1", "kinetic_energy_and_motion": "O 77%, S 23%; bends SO₄ groups"}, {"frequency_cm-1": 594, "symmetry": "B", "area_percent_of_strongest": 2, "kinetic_energy_and_motion": "O 79%, S 21%; bends SO₄ groups"}, {"frequency_cm-1": 598, "symmetry": "A", "area_percent_of_strongest": 3, "kinetic_energy_and_motion": "O 84%, S 16%; bends SO₄ groups"}, {"frequency_cm-1": 610, "symmetry": "A", "area_percent_of_strongest": 1, "kinetic_energy_and_motion": "O 77%, S 23%; bends SO₄ groups"}, {"frequency_cm-1": 615, "symmetry": "B", "area_percent_of_strongest": 1, "kinetic_energy_and_motion": "O 77%, S 22%; bends SO₄ groups"}, {"frequency_cm-1": 636, "symmetry": "A", "area_percent_of_strongest": 15, "kinetic_energy_and_motion": "O 94%"}, {"frequency_cm-1": 651, "symmetry": "B", "area_percent_of_strongest": "<1", "kinetic_energy_and_motion": "O 88%; stretches Zn–O"}, {"frequency_cm-1": 972, "symmetry": "B", "area_percent_of_strongest": "<1", "kinetic_energy_and_motion": "O 98%; stretches S–O symmetrically"}, {"frequency_cm-1": 976, "symmetry": "A", "area_percent_of_strongest": 100, "kinetic_energy_and_motion": "O 99%; stretches S–O symmetrically"}, {"frequency_cm-1": 1030, "symmetry": "B", "area_percent_of_strongest": 7, "kinetic_energy_and_motion": "O 57%, S 43%; stretches S–O antisymmetrically"}, {"frequency_cm-1": 1041, "symmetry": "A", "area_percent_of_strongest": 3, "kinetic_energy_and_motion": "O 57%, S 43%; stretches S–O antisymmetrically"}, {"frequency_cm-1": 1060, "symmetry": "B", "area_percent_of_strongest": 1, "kinetic_energy_and_motion": "O 56%, S 44%; stretches S–O antisymmetrically"}, {"frequency_cm-1": 1067, "symmetry": "A", "area_percent_of_strongest": 3, "kinetic_energy_and_motion": "O 57%, S 43%; stretches S–O antisymmetrically"}, {"frequency_cm-1": 1155, "symmetry": "B", "area_percent_of_strongest": 3, "kinetic_energy_and_motion": "O 57%, S 43%; stretches S–O antisymmetrically"}, {"frequency_cm-1": 1165, "symmetry": "A", "area_percent_of_strongest": 21, "kinetic_energy_and_motion": "O 55%, S 45%; stretches S–O antisymmetrically"}], "optical_modes_by_where_symmetry_allows_them": {"Raman and infrared": "35A + 37B"}, "mean_electronic_permittivity": 4.32}, "ground_state": {"method": "r²SCAN", "program": "dft", "energy_above_hull_meV_per_atom": 0, "magnetic_order": "none"}, "notes_on_the_results": {"notes": ["The line at 263 cm⁻¹ is 67% as strong as the strongest, so the calculation's error could make them change places.", "In the vibration at 976 cm⁻¹, with the largest move of an atom taken as 0.1 Å, the first-order changes of length include +0.06 to +0.11 Å for S–O (1.46 to 1.49 Å long, and changing most at 1.49) and −0.08 to 0.00 Å for Zn–O (1.87 to 2.11 Å long, and changing most at 2.11).", "For the three strongest lines, the sites with at least 15% of the kinetic energy are: O6 (30%), O3 (28%), O5 (22%) and O9 (17%) in the A line at 976 cm⁻¹; O4 (50%), O1 (20%) and O2 (15%) in the A line at 263 cm⁻¹; O9 (30%), O5 (21%) and S (15%) in the A line at 98 cm⁻¹. An element's sites are numbered in the structure's order.", "Polar modes are given at their transverse frequencies, with only the Raman area that is scattered within about 15 cm⁻¹ of those. Their longitudinal and oblique waves scatter at other frequencies, up to 1191 cm⁻¹, and are left out of the lines, the total and the shares.", "The remaining notes are on the crystal's structure and ground state.", "Without spin–orbit coupling, a wide gap in r²SCAN of an oxide of Bi is typically within about 10% of the measured edge of absorption."]}, "run_times": {"this_property": ["r²SCAN DFPT Γ-point phonons, permittivity and Born charges with their ground state (25 atoms, 24 k-points, further k-points of its own for the field's response): 1.9 min on 16 vCPUs (Intel Xeon).", "r²SCAN DFPT Γ-point phonons with their ground state (25 atoms, 108 k-points): 4.5 min on 16 vCPUs (Intel Xeon).", "r²SCAN DFPT Raman tensors and χ⁽²⁾ with their ground state (25 atoms, 18 k-points, 32-point k-mesh for the density and further k-points of its own for the field's response): 2.9 min on 16 vCPUs (Intel Xeon).", "Together these used 2.5 vCPU-hours."]}}